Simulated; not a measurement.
{"property": "segregation of a dopant, solute or vacancy to a planar fault", "host": "NiAl", "host_structure": "B2", "fault": "antiphase boundary on (1 1 2), with a shift of 1/2[1 1 -1]", "guest": "Fe on a site of Ni", "series": ["Guests on sites of Ni at the antiphase boundary on (1 1 2), with a shift of 1/2[1 1 -1] in B2 NiAl"], "definition": "A segregation energy is that of the cell with the guest at a site, less that with it at the reference, 12.3 Å from the fault's middle. A negative one means that the fault binds the guest.", "method": "r²SCAN in our DFT code, with plane waves and PAW, in a fixed periodic cell of 168 sites, in which the faults lie 25 Å apart and the guest 8.1 Å from its images. The learned potential PET-MAD, which knows no charge, relaxed 15 starts, with the guest or its neighbours pushed off each site. r²SCAN relaxed every atom, from each ideal site, keeping each start's symmetry. The plane waves faded out smoothly about a cutoff of 510 eV, with Gaussian smearing of 0.2 eV, and energies are taken to zero width. It was relaxed on 3×3×1 k-points, and its energy is on 9×7×2. Our DFT code's search for lower electronic states ran on each final structure, on the coarser mesh, and included magnetic ones. PBEsol and RPBE repeated the main sites as single points on r²SCAN's structures, at 390 and 390 eV. The structures were scaled by 0.999 for PBEsol and 1.018 for RPBE, which brings the pure host to that functional's own volume. As one of a random few per cent, r²SCAN's single points were repeated in VASP 6.6.1, at 520 eV and from our DFT code's moments, on the coarser mesh and with our DFT code's change to the finer one added. There is no spin–orbit coupling, and no vibration or temperature. Neighbours are listed out to 3.03 Å, or to 1.22 times the nearest one's distance if that is more.", "known_errors": "These segregation energies haven't been checked against measurements. Wider or longer cells, or denser k-meshes, moved the energies of ten substitutional solutes in nonmagnetic elemental metals by 0.005 eV (5%) on average, and at most by 0.02. Larger cells weren't tried in compounds. A search with three times the starts and no symmetry changed one of 13 cases drawn at random, none of them an interstitial, by over 0.01 eV. That was Ni in TiN, by 0.06, which can leave its site in several directions. A metal's expansion is an estimate, corrected by the finer mesh's stress and a guessed stiffness, and can differ by 0.05 Å from its relaxed structure's.", "doubts": ["Some of these results are doubtful; see the notes after them."], "segregation_energy_on_the_site_nearest_the_fault's_middle_eV": {"r2SCAN": -0.07, "PBEsol": 0.171, "RPBE": 0.063, "r2SCAN in VASP": -0.061}, "agreement": "The methods disagree on the sign. They span 0.241, or 264% of their mean size.", "sites": [{"height_ang": -0.52, "segregation_energy_eV": {"r2SCAN": -0.07, "PBEsol": 0.171, "RPBE": 0.063, "r2SCAN in VASP": -0.061}, "r2SCAN": {"without_the_guest": {"neighbours_ang": "2 Al at 2.458, 1 Al at 2.471, 1 Al at 2.496, 1 Ni at 2.552, 1 Al at 2.602, 2 Ni at 2.605, 2 Al at 2.738, 1 Ni at 2.805, 1 Al at 2.982", "bader_charge_e": -1.52}, "neighbours_ang": "1 Al at 2.479, 1 Ni at 2.482, 2 Al at 2.532, 1 Al at 2.537, 2 Ni at 2.546, 1 Al at 2.621, 2 Al at 2.797, 1 Al at 2.912, 1 Ni at 2.933, 2 Ni at 2.992", "move_off_the_site_ang": 0.11, "bader_charge_e": -1.07, "moment_muB": 2.28, "segregation_on_the_coarser_mesh_eV": -0.065}}, {"height_ang": -1.81, "segregation_energy_eV": {"r2SCAN": 0.058, "PBEsol": 0.153, "RPBE": 0.102, "r2SCAN in VASP": 0.063}, "r2SCAN": {"without_the_guest": {"neighbours_ang": "3 Al at 2.423, 1 Al at 2.448, 2 Al at 2.476, 1 Al at 2.513, 1 Ni at 2.552, 2 Ni at 2.800, 1 Ni at 2.851", "bader_charge_e": -1.92}, "neighbours_ang": "2 Al at 2.431, 1 Al at 2.458, 1 Ni at 2.483, 2 Al at 2.490, 1 Al at 2.493, 1 Al at 2.522, 2 Ni at 2.863, 1 Ni at 2.921, 2 Ni at 2.989", "move_off_the_site_ang": 0.08, "bader_charge_e": -1.87, "moment_muB": 1.73, "segregation_on_the_coarser_mesh_eV": 0.065}}, {"height_ang": -2.9, "segregation_energy_eV": {"r2SCAN": -0.008}, "r2SCAN": {"without_the_guest": {"neighbours_ang": "1 Al at 2.462, 1 Al at 2.468, 2 Al at 2.483, 3 Al at 2.491, 1 Al at 2.513, 2 Ni at 2.800, 1 Ni at 2.805, 1 Ni at 2.880, 2 Ni at 2.900", "bader_charge_e": -1.84}, "neighbours_ang": "1 Al at 2.462, 3 Al at 2.469, 3 Al at 2.478, 1 Al at 2.485, 2 Ni at 2.837, 1 Ni at 2.860, 1 Ni at 2.872, 2 Ni at 2.891", "move_off_the_site_ang": 0.04, "bader_charge_e": -2.1, "moment_muB": 1.37, "segregation_on_the_coarser_mesh_eV": 0.001}}, {"height_ang": -11.11, "segregation_energy_eV": {"r2SCAN": 0.004}, "r2SCAN": {"without_the_guest": {"neighbours_ang": "6 Al at 2.479, 2 Al at 2.482, 5 Ni at 2.864, 1 Ni at 2.869", "bader_charge_e": -1.94}, "neighbours_ang": "8 Al at 2.475, 5 Ni at 2.877, 1 Ni at 2.883", "move_off_the_site_ang": 0.0, "bader_charge_e": -2.14, "moment_muB": 1.46, "segregation_on_the_coarser_mesh_eV": 0.006}}, {"height_ang": -12.29, "role": "the reference", "stands_at_eV": 0.0, "r2SCAN": {"without_the_guest": {"neighbours_ang": "8 Al at 2.480, 6 Ni at 2.864", "bader_charge_e": -1.94}, "neighbours_ang": "8 Al at 2.474, 6 Ni at 2.877", "move_off_the_site_ang": 0.0, "bader_charge_e": -2.15, "moment_muB": 1.44}}], "relaxation_volume_at_the_reference_from_the_cell's_pressure_r2SCAN_ang3": 0.7, "clean_fault_r2SCAN": {"energy_mJ_per_m2": 826, "expansion_along_the_normal_ang": 0.14, "volume_for_each_site_ang3": 11.81}, "perfect_crystal_r2SCAN": {"space_group": "Pm-3m (221)", "unstrained_cell_to_which_the_indices_refer": {"a_ang": 2.864, "b_ang": 2.864, "c_ang": 2.864, "alpha": 90.0, "beta": 90.0, "gamma": 90.0}, "bulk_modulus_at_fixed_shape_and_sites_GPa": 176}, "structures_r2SCAN": {"about": "The atoms are those nearest the guest, in Å from it, with z along the fault's normal.", "cell_ang": [[8.1, 0.0, 0.0], [0.0, 9.921, 0.0], [-2.025, -2.5, 24.695]], "at_a_height_of_-0.52_ang": ["Fe 0.000 0.000 0.000", "Al 0.001 2.471 -0.189", "Ni 0.000 -0.778 2.357", "Al -2.032 -0.706 -1.334", "Al 2.035 -0.705 -1.334", "Al 0.000 -2.531 -0.178", "Ni 2.028 1.066 1.110", "Ni -2.027 1.066 1.113", "Al 0.001 0.878 -2.469", "Al 2.062 -1.432 1.234", "Al -2.061 -1.432 1.234", "Al 0.000 1.685 2.374", "Ni 0.001 -1.599 -2.458", "Ni -2.017 1.749 -1.348", "Ni 2.020 1.750 -1.349", "Ni 2.019 -3.216 -1.350", "Ni -2.018 -3.218 -1.351", "Ni 4.052 -0.129 -0.046", "Al 0.000 -3.292 2.369", "Al 2.017 0.106 3.518", "Al -2.018 0.106 3.518", "Ni 0.001 3.381 -2.458", "Ni -2.025 0.078 -3.661", "Ni 2.028 0.078 -3.662", "Al -2.042 3.543 1.236", "Al 2.044 3.543 1.235", "Ni 2.037 -3.894 1.119", "Ni -2.036 -3.894 1.119"], "at_the_reference": ["Fe 0.000 0.000 0.000", "Al -2.018 -0.827 -1.167", "Al -2.018 0.826 1.167", "Al 2.018 -0.826 -1.167", "Al 2.018 0.827 1.167", "Al 0.000 0.825 -2.333", "Al 0.000 -0.825 2.333", "Al 0.000 -2.475 -0.001", "Al 0.000 2.475 0.001", "Ni -2.033 1.659 -1.177", "Ni 2.033 -1.659 1.177", "Ni -2.034 -1.659 1.177", "Ni 2.034 1.659 -1.177", "Ni 0.000 -1.660 -2.351", "Ni 0.000 1.660 2.351", "Ni 4.050 0.000 0.000", "Ni 0.000 3.316 -2.344", "Ni 0.000 -3.316 2.344", "Ni -2.030 0.001 -3.519", "Ni -2.029 -0.002 3.519", "Ni 2.029 0.002 -3.519", "Ni 2.030 -0.001 3.519", "Ni -2.030 -3.318 -1.176", "Ni -2.030 3.317 1.175", "Ni 2.030 -3.317 -1.175", "Ni 2.030 3.318 1.176"]}, "notes_on_the_results": {"doubts": ["In PBEsol the largest moments at the main sites are 0, 1.75 and 0.99 μB, unlike r²SCAN's, so its energies are of another magnetic state."]}, "run_times": ["r²SCAN relaxation of the perfect crystal, in our DFT code (2 atoms): 16 s on 8 vCPUs (AMD EPYC).", "a search of a boundary's structures on the learned potential PET-MAD (42 atoms): 54 s on 16 vCPUs (AMD EPYC).", "r²SCAN relaxation of a fault, with single points of it and of the perfect crystal, in our DFT code (42 atoms): 952 s on 16 vCPUs (AMD EPYC).", "a search of a guest's sites and forms on the learned potential PET-MAD (168 atoms): 74 s on 16 vCPUs (AMD EPYC).", "r²SCAN runs of the wide cell without a guest, in our DFT code, 2 runs (168 atoms): 739 to 805 s each on 16 vCPUs (AMD EPYC 9755, Intel Xeon 6975P-C).", "r²SCAN relaxation and single point of a guest at one site, in our DFT code (168 atoms): 4,265 s on 32 vCPUs (Intel Xeon).", "r²SCAN relaxation and single point of a guest at one site, in our DFT code, 4 runs (168 atoms): 67 to 90 s each on one H100.", "PBEsol search for the perfect crystal's volume, in our DFT code (2 atoms): 5 s on 8 vCPUs (AMD EPYC).", "PBEsol single points on r²SCAN's structures, in our DFT code, 3 runs (168 atoms): 39 to 61 s each on one H100.", "RPBE search for the perfect crystal's volume, in our DFT code (2 atoms): 7 s on 8 vCPUs (AMD EPYC).", "RPBE single points on r²SCAN's structures, in our DFT code, 3 runs (168 atoms): 33 to 42 s each on one H100."]}